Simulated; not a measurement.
{"material": "P4/nmm ZrSiSe(001) on C2/c SrSiO₃(11-1)", "family": "metals on semiconductors and insulators", "design": {"substrate": "SrSiO3", "film": "ZrSiSe", "fit": 1}, "method": "One abrupt interface between two stoichiometric slabs in vacuum, at 0 K, with the film strained to the substrate. Indices are on the axes of each space group's standard setting. Each crystal was relaxed beforehand in r²SCAN+rVV10 in VASP. The learned potential PET-MAD ranked its faces and endings, and with D3 chose the arrangement, and but for magnetic metals and some other magnets set the film's thinning and inner displacements and each slab's far face, which DFT holds as they are. r²SCAN+rVV10 in our DFT code (PAW, 480 eV, dipole correction) relaxed up to 6 Å on each side of the interface, and the same atoms of each slab alone, for up to three pairs of endings. The values are those of the pair with the highest work of separation less the cost of its two cuts, which is the potential's less what the bare slabs gain in DFT. Band edges are those of the unstrained bulk crystals in HSE06, plus any spin–orbit shift from r²SCAN in VASP, lined up by the atoms' potentials in each slab's middle, and followed to the interface along any field there.", "check_against_measurements": {"summary": "The barriers were compared with published measurements on 249 pairs, whatever face was measured and with a pair's two barriers related by its measured gap, and were 0.45 eV off for electrons and 0.53 for holes (root mean square), with the largest misses on wide gaps. Their differences between two substrates under one metal beat predicting none, though for electrons only narrowly without the gaps of over 5 eV, but those between two metals on one substrate didn't: they were 0.44 eV off against 0.38, though 70% of those measured at 0.2 eV or more had the right sign. The works were compared with those of 62 pairs, mostly from liquid drops on ceramics or glass and then raised by 28% (the median by which the solid metals' calculated surface energies exceed their liquids' measured surface tensions), and were 0.76 J/m² too high on average, most of all on nitrides, SiC and diamond, and their differences were worse than predicting none (1.04 against 0.54 J/m²). The dipole is unchecked. Where two metals' barriers were calculated to differ by 0.65 eV or more, the measured difference was typically a third of that, so a ranking of metals is the calculation's, and may not hold in real contacts. The 25 electron barriers that were calculated at 0.6 eV or less, with 1.5 eV or more for holes, were 0.5 eV too low on average. About a fifth of the library was added after this comparison: most of its magnets, ordered alloys and semimetals, every crystal of over 24 atoms, and those with Pr, Nd or a noble gas. Eleven electron barriers with those metals, seven of them Cr's, were then 0.77 eV off, or 0.43 without Cr on BN, which was 2.2 eV too low. Three more were stopped unfinished.", "properties": {"electron barrier": {"bar": "missed, with an error in a change of substrate of 0.63 eV, against a bar of 0.40 and 1.31 for predicting no change", "least_change_taken_as_resolved": "0.65 eV"}, "hole barrier": {"bar": "missed, with an error in a change of substrate of 0.80 eV, against a bar of 0.40 and 1.71 for predicting no change", "least_change_taken_as_resolved": "0.8 eV"}}, "failed": {"a barrier's change between two metals on one substrate": "an error of 0.44 eV, against a bar of 0.40 and 0.38 for predicting no change", "work of separation": "an error in a change of 1.04 J/m², against a bar of 0.45 and 0.54 for predicting no change"}}, "known_limit": "Against measurements of liquid metals on crystals with a gap, this method's works of separation did worse than predicting no change. They are those of ideal, clean faces, and can be many times the measured ones, above all on diamond, SiC and nitrides.", "warnings": ["Only those faces of SrSiO₃ that have small cells were tried, so it may have one of lower energy.", "Nothing tests how far the two crystals would react in time, or whether this interface could be grown. Other faces, endings or oxygen contents can give very different values."], "caution": "Some of these results are doubtful; see the notes after them.", "substrate": {"formula": "SrSiO3", "space_group": "C2/c", "lattice_lengths_A": [12.29, 7.119, 10.878], "face": "(11-1)", "cells_in_the_ending": 1, "outer_planes_before_relaxing": "O, SiO₂ at 1.2 Å, Sr₂ at 1.6 Å, O₂ at 2.0 Å (the cut goes through a plane of SrSiO₃, and leaves it partly filled, with SrSiO₂)", "on_the_relaxed_bare_face": "each element's outermost atom lies at a depth of 0.0 Å for O, 0.9 Å for Si and 1.5 Å for Sr", "hse06_gap_eV": 6.46, "r2scan_rvv10_gap_without_spin_orbit_coupling_eV": 5.24, "spin_orbit_coupling_included": true, "bare_ionisation_energy_eV": 8.0, "bare_electron_affinity_eV": 1.54}, "film": {"formula": "ZrSiSe", "space_group": "P4/nmm", "lattice_lengths_A": [3.61, 3.61, 8.538], "face": "(001)", "cells_in_the_ending": 1, "outer_planes_before_relaxing": "Se, Zr at 1.0 Å", "on_the_relaxed_bare_face": "each element's outermost atom lies at a depth of 0.0 Å for Se, 1.1 Å for Zr and 3.3 Å for Si", "note": "The lattice lengths are the unstrained crystal's, and the bare levels the strained film's.", "bare_work_function_eV": 4.89}, "fit": "6 cells of ZrSiSe(001) on 1 of SrSiO₃(11-1), with [100] along [1-10], in 77.7 Å² and 192 atoms; the film is strained by +1.1% and −1.7% in the plane and +0.5% along its normal", "values": {"electron_barrier_eV": 2.83, "hole_barrier_eV": 3.63, "work_of_separation_J_per_m2": 0.54, "shortest_distance_across_A": 2.2, "interface_dipole_eV": 0.52}, "standard_errors": {}, "definitions": {"electron_barrier_eV": "The substrate's conduction edge less the Fermi level.", "hole_barrier_eV": "The Fermi level less the substrate's valence edge.", "work_of_separation_J_per_m2": "The energy to part the interface into two relaxed slabs, with the film still strained.", "shortest_distance_across_A": "The shortest distance between an atom of the substrate and one of the film.", "interface_dipole_eV": "How far joining raises the film's levels against the substrate's, from where a common vacuum level puts them."}, "search": ["the learned potential PET-MAD, with D3's dispersion, relaxed 32 placings, and has a work of separation of 0.61 J/m² for this one", "SrSiO₃ ends, before relaxing and in one cell of its face, in O, SiO₂ at 1.2 Å, Sr₂ at 1.6 Å, O₂ at 2.0 Å (the cut goes through a plane of SrSiO₃, and leaves it partly filled, with SrSiO₂)", "ZrSiSe ends, before relaxing and in one cell of its face, in Se, Zr at 1.0 Å"], "other_endings": [], "bonding": "shortest distance across 2.20 Å (Zr–O, the film's atom first); contacts within 1.17 times their covalent radii and 0.7 Å of both atoms' shortest: Zr–O 1.3 per nm² at 2.20 Å, Se–Sr 3.9 per nm² at 3.10–3.61 Å, Zr–Sr 1.3 per nm² at 4.19 Å", "structure": {"cell_A": [[7.102, 0.0, 0.0], [-0.082, 10.942, 0.0], [0.0, 0.0, 53.76]], "symbols": "O O Si O Sr Sr O O O Si O Si O O Sr Sr O O Si O Si O O O Sr Sr O O Si O O Si O O Sr Sr O O O Si O Si O O Sr Sr O O Si O Si O O O Sr Sr O O Si O O Si O O Sr Sr O O O Si O Si O O Sr Sr O O Si O Si O O O Sr Sr O O Si O O Si O O Sr Sr O O O Si O Si O O Sr Sr O O Si O Si O O O Sr Sr O Si O O Se Zr Si Si Zr Se Se Zr Si Si Zr Se Se Zr Si Si Zr Se Se Zr Si Si Zr Se Se Zr Si Si Zr Se Se Zr Si Si Zr Se Se Zr Si Si Zr Se Se Zr Si Si Zr Se Se Zr Si Si Zr Se Se Zr Si Si Zr Se Se Zr Si Si Zr Se Se Zr Si Si Zr Se", "substrate_atoms": 120, "positions_from_the_learned_potential_A": [[2.87, 5.19, 6.7], [3.14, 7.92, 7.6], [3.39, 6.34, 7.63], [5.06, 6.26, 7.87], [5.39, 8.81, 8.23], [1.75, 3.68, 8.18], [0.52, 9.97, 8.47], [6.81, 4.49, 8.84], [2.73, 5.9, 9.15], [6.01, 5.82, 9.14], [0.78, 1.71, 9.37], [0.36, 0.18, 9.52], [6.7, 7.19, 9.64], [5.79, 0.22, 9.76], [1.84, 8.24, 9.82], [5.51, 2.8, 10.15], [5.0, 5.37, 10.39], [4.09, 9.21, 10.41], [3.35, 5.26, 10.54], [3.05, 3.68, 10.47], [4.75, 10.55, 10.99], [0.93, 10.63, 10.98], [4.06, 0.87, 11.55], [2.96, 6.24, 11.72], [1.94, 1.97, 11.9], [5.39, 7.4, 12.03], [5.78, 10.07, 12.21], [6.55, 2.96, 12.26], [0.34, 10.01, 12.42], [0.72, 8.47, 12.49], [6.49, 5.61, 13.28], [6.87, 4.06, 13.35], [0.76, 0.15, 13.56], [1.43, 4.02, 13.57], [1.82, 6.66, 13.78], [5.35, 1.15, 13.88], [4.26, 7.72, 14.17], [3.2, 2.25, 14.29], [6.24, 3.5, 14.79], [2.45, 3.55, 14.81], [4.22, 10.34, 15.22], [3.87, 8.79, 15.28], [3.14, 4.88, 15.36], [2.21, 8.69, 15.47], [5.37, 5.86, 15.75], [1.86, 0.39, 15.75], [1.43, 3.02, 16.03], [0.5, 6.83, 16.15], [6.87, 2.93, 16.22], [6.52, 1.38, 16.28], [1.19, 8.16, 16.69], [4.51, 8.21, 16.71], [0.44, 9.46, 17.21], [6.48, 4.0, 17.33], [5.39, 10.57, 17.62], [1.82, 5.06, 17.72], [2.21, 7.7, 17.93], [2.97, 0.62, 17.94], [3.87, 7.65, 18.15], [4.25, 6.1, 18.22], [2.92, 3.27, 18.98], [3.31, 1.72, 19.05], [4.21, 8.75, 19.26], [4.96, 1.67, 19.27], [5.35, 4.31, 19.48], [1.7, 9.75, 19.57], [0.69, 5.37, 19.87], [6.65, 10.85, 19.99], [2.67, 1.16, 20.49], [5.98, 1.21, 20.51], [0.65, 8.0, 20.92], [0.3, 6.44, 20.98], [6.67, 2.54, 21.05], [5.75, 6.35, 21.17], [1.8, 3.51, 21.45], [5.31, 8.99, 21.45], [4.96, 0.68, 21.73], [4.03, 4.49, 21.84], [3.3, 0.58, 21.92], [2.87, 9.97, 21.98], [4.73, 5.82, 22.38], [0.94, 5.87, 22.41], [3.97, 7.12, 22.91], [2.92, 1.66, 23.03], [1.82, 8.22, 23.32], [5.35, 2.71, 23.42], [5.74, 5.35, 23.63], [6.42, 9.22, 23.64], [0.3, 5.31, 23.85], [0.68, 3.76, 23.92], [6.46, 0.9, 24.72], [6.76, 10.3, 24.77], [0.62, 6.42, 24.94], [1.31, 10.24, 24.99], [1.79, 1.96, 25.18], [5.22, 7.41, 25.27], [4.3, 3.11, 25.58], [3.09, 8.49, 25.67], [6.14, 9.68, 26.2], [2.33, 9.77, 26.22], [4.13, 5.72, 26.73], [3.86, 4.14, 26.7], [3.08, 0.17, 26.77], [2.21, 3.99, 26.82], [5.35, 1.13, 27.26], [1.66, 6.6, 27.03], [1.37, 9.18, 27.46], [0.52, 2.17, 27.61], [6.79, 9.2, 27.66], [6.39, 7.66, 27.81], [1.18, 3.55, 28.07], [4.49, 3.6, 28.15], [0.35, 4.87, 28.34], [6.52, 10.36, 28.69], [5.45, 5.79, 29.01], [1.74, 0.47, 29.08], [2.17, 3.21, 29.34], [3.8, 2.92, 29.52], [4.04, 1.36, 29.38], [4.43, 3.83, 30.69], [4.43, 7.52, 47.06], [2.67, 5.7, 45.92], [2.66, 7.52, 43.78], [4.45, 5.69, 43.77], [4.44, 7.52, 41.62], [2.68, 5.7, 40.58], [4.44, 7.52, 38.4], [2.68, 5.7, 37.36], [2.66, 7.52, 35.22], [4.45, 5.69, 35.17], [4.43, 7.53, 33.08], [2.61, 5.8, 31.91], [4.46, 3.87, 47.06], [2.7, 2.05, 45.92], [2.69, 3.87, 43.78], [4.47, 2.05, 43.77], [4.46, 3.87, 41.62], [2.7, 2.05, 40.58], [4.46, 3.87, 38.4], [2.7, 2.05, 37.36], [2.7, 3.87, 35.18], [4.48, 2.06, 35.18], [4.46, 3.86, 32.84], [2.62, 1.94, 32.1], [4.49, 0.23, 47.06], [2.64, 9.34, 45.92], [2.71, 0.23, 43.78], [4.42, 9.34, 43.77], [4.49, 0.22, 41.62], [2.65, 9.34, 40.58], [4.49, 0.22, 38.4], [2.65, 9.34, 37.36], [2.72, 0.22, 35.23], [4.42, 9.35, 35.2], [4.52, 0.22, 33.07], [2.64, 9.38, 31.88], [0.88, 7.52, 47.06], [6.22, 5.7, 45.92], [6.21, 7.52, 43.78], [0.9, 5.69, 43.77], [0.89, 7.52, 41.62], [6.23, 5.7, 40.58], [0.89, 7.52, 38.4], [6.23, 5.7, 37.36], [6.21, 7.52, 35.22], [0.9, 5.7, 35.2], [0.89, 7.57, 33.09], [6.3, 5.79, 31.99], [0.91, 3.87, 47.06], [6.25, 2.05, 45.92], [6.24, 3.87, 43.78], [0.92, 2.05, 43.77], [0.91, 3.87, 41.62], [6.25, 2.05, 40.58], [0.91, 3.87, 38.4], [6.25, 2.05, 37.36], [6.23, 3.87, 35.18], [0.92, 2.05, 35.21], [0.92, 3.87, 33.07], [6.36, 1.96, 31.93], [0.94, 0.23, 47.06], [6.2, 9.34, 45.92], [6.26, 0.23, 43.78], [0.87, 9.34, 43.77], [0.94, 0.22, 41.62], [6.2, 9.34, 40.58], [0.94, 0.22, 38.4], [6.2, 9.34, 37.36], [6.26, 0.22, 35.24], [0.87, 9.34, 35.23], [0.91, 0.17, 33.12], [6.19, 9.32, 31.92]], "relaxed_positions_A": [[2.87, 5.19, 6.7], [3.14, 7.92, 7.6], [3.39, 6.34, 7.63], [5.06, 6.26, 7.87], [5.39, 8.81, 8.23], [1.75, 3.68, 8.18], [0.52, 9.97, 8.47], [6.81, 4.49, 8.84], [2.73, 5.9, 9.15], [6.01, 5.82, 9.14], [0.78, 1.71, 9.37], [0.36, 0.18, 9.52], [6.7, 7.19, 9.64], [5.79, 0.22, 9.76], [1.84, 8.24, 9.82], [5.51, 2.8, 10.15], [5.0, 5.37, 10.39], [4.09, 9.21, 10.41], [3.35, 5.26, 10.54], [3.05, 3.68, 10.47], [4.75, 10.55, 10.99], [0.93, 10.63, 10.98], [4.06, 0.87, 11.55], [2.96, 6.24, 11.72], [1.94, 1.97, 11.9], [5.39, 7.4, 12.03], [5.78, 10.07, 12.21], [6.55, 2.96, 12.26], [0.34, 10.01, 12.42], [0.72, 8.47, 12.49], [6.49, 5.61, 13.28], [6.87, 4.06, 13.35], [0.76, 0.15, 13.56], [1.43, 4.02, 13.57], [1.82, 6.66, 13.78], [5.35, 1.15, 13.88], [4.26, 7.72, 14.17], [3.2, 2.25, 14.29], [6.24, 3.5, 14.79], [2.45, 3.55, 14.81], [4.22, 10.34, 15.22], [3.87, 8.79, 15.28], [3.14, 4.88, 15.36], [2.21, 8.69, 15.47], [5.37, 5.86, 15.75], [1.86, 0.39, 15.75], [1.43, 3.02, 16.03], [0.5, 6.83, 16.15], [6.87, 2.93, 16.22], [6.52, 1.38, 16.28], [1.19, 8.16, 16.69], [4.51, 8.21, 16.71], [0.44, 9.46, 17.21], [6.48, 4.0, 17.33], [5.39, 10.57, 17.62], [1.82, 5.06, 17.72], [2.21, 7.7, 17.93], [2.97, 0.62, 17.94], [3.87, 7.65, 18.15], [4.25, 6.1, 18.22], [2.92, 3.27, 18.98], [3.31, 1.72, 19.05], [4.21, 8.75, 19.26], [4.96, 1.67, 19.27], [5.35, 4.31, 19.48], [1.7, 9.75, 19.57], [0.69, 5.37, 19.87], [6.65, 10.85, 19.99], [2.67, 1.16, 20.49], [5.98, 1.21, 20.51], [0.65, 8.0, 20.92], [0.3, 6.44, 20.98], [6.67, 2.54, 21.05], [5.75, 6.35, 21.17], [1.8, 3.51, 21.45], [5.31, 8.99, 21.45], [4.96, 0.68, 21.73], [4.03, 4.49, 21.84], [3.3, 0.58, 21.92], [2.87, 9.97, 21.98], [4.73, 5.82, 22.38], [0.94, 5.87, 22.41], [3.97, 7.12, 22.91], [2.92, 1.66, 23.03], [1.82, 8.22, 23.32], [5.35, 2.71, 23.42], [5.74, 5.35, 23.63], [6.42, 9.22, 23.64], [0.3, 5.31, 23.85], [0.68, 3.76, 23.92], [6.46, 0.91, 24.69], [6.76, 10.31, 24.76], [0.63, 6.42, 24.94], [1.32, 10.25, 24.97], [1.79, 1.97, 25.19], [5.23, 7.42, 25.28], [4.29, 3.12, 25.55], [3.1, 8.49, 25.64], [6.15, 9.7, 26.19], [2.34, 9.78, 26.2], [4.14, 5.73, 26.7], [3.86, 4.15, 26.68], [3.1, 0.17, 26.75], [2.2, 4.01, 26.8], [5.36, 1.14, 27.26], [1.66, 6.61, 27.06], [1.37, 9.19, 27.43], [0.53, 2.17, 27.57], [6.8, 9.21, 27.66], [6.4, 7.68, 27.8], [1.18, 3.55, 28.05], [4.49, 3.61, 28.12], [0.34, 4.87, 28.31], [6.54, 10.39, 28.68], [5.44, 5.79, 29.01], [1.78, 0.48, 29.04], [2.17, 3.21, 29.31], [3.8, 2.94, 29.5], [4.05, 1.38, 29.37], [4.43, 3.87, 30.65], [4.41, 7.53, 47.08], [2.65, 5.71, 45.95], [2.64, 7.53, 43.81], [4.42, 5.7, 43.79], [4.41, 7.53, 41.65], [2.65, 5.7, 40.61], [4.41, 7.53, 38.42], [2.65, 5.7, 37.38], [2.65, 7.53, 35.24], [4.43, 5.69, 35.17], [4.41, 7.54, 33.08], [2.6, 5.81, 31.91], [4.44, 3.88, 47.08], [2.68, 2.06, 45.95], [2.66, 3.88, 43.81], [4.45, 2.06, 43.79], [4.44, 3.88, 41.65], [2.68, 2.06, 40.61], [4.44, 3.88, 38.42], [2.68, 2.06, 37.38], [2.68, 3.88, 35.2], [4.46, 2.07, 35.18], [4.44, 3.87, 32.85], [2.6, 1.96, 32.1], [4.46, 0.24, 47.08], [2.62, 9.35, 45.95], [2.69, 0.23, 43.81], [4.4, 9.35, 43.79], [4.47, 0.23, 41.65], [2.63, 9.35, 40.61], [4.47, 0.23, 38.42], [2.63, 9.35, 37.38], [2.7, 0.23, 35.25], [4.4, 9.35, 35.21], [4.49, 0.22, 33.07], [2.61, 9.38, 31.87], [0.86, 7.53, 47.08], [6.2, 5.71, 45.95], [6.19, 7.53, 43.81], [0.87, 5.7, 43.79], [0.86, 7.53, 41.65], [6.2, 5.7, 40.61], [0.86, 7.53, 38.42], [6.2, 5.7, 37.38], [6.18, 7.53, 35.24], [0.88, 5.7, 35.21], [0.87, 7.57, 33.09], [6.27, 5.79, 32.0], [0.89, 3.88, 47.08], [6.23, 2.06, 45.95], [6.21, 3.88, 43.81], [0.9, 2.06, 43.79], [0.89, 3.88, 41.65], [6.23, 2.06, 40.61], [0.89, 3.88, 38.42], [6.23, 2.06, 37.38], [6.21, 3.88, 35.19], [0.9, 2.06, 35.22], [0.89, 3.88, 33.07], [6.31, 1.98, 31.95], [0.91, 0.24, 47.08], [6.17, 9.35, 45.95], [6.24, 0.23, 43.81], [0.85, 9.35, 43.79], [0.92, 0.23, 41.65], [6.18, 9.35, 40.61], [0.92, 0.23, 38.42], [6.18, 9.35, 37.38], [6.23, 0.23, 35.25], [0.85, 9.35, 35.23], [0.9, 0.19, 33.13], [6.17, 9.33, 31.92]], "largest_force_eV_per_A": 0.063}, "notes_on_the_results": {"warnings": ["SrSiO₃'s bare levels, and so the dipole, are those of its partly filled plane, and may be far from a real surface's. So may the line-up, where the crystals hardly bond.", "ZrSiSe has few states at its Fermi level, which its faces, strain or doping can therefore move, and it's calculated without spin–orbit coupling."]}, "run_times": ["structure search with the learned potential PET-MAD and D3 (192 atoms): 351 s on 16 vCPUs (Intel Xeon).", "r²SCAN+rVV10 potentials and edges of a bulk crystal in our DFT code (30 atoms): 16 s on 16 vCPUs (AMD EPYC).", "HSE06 band edges of a bulk crystal in our DFT code (30 atoms): 9 s on 60 vCPUs (AMD EPYC).", "r²SCAN+rVV10 relaxation of a slab in our DFT code, 3 runs (72 to 192 atoms): 63 to 726 s each on 16 vCPUs (Intel Xeon).", "r²SCAN+rVV10 single point of a slab in our DFT code (192 atoms): 431 s on 60 vCPUs (AMD EPYC).", "r²SCAN+rVV10 single point of a slab in our DFT code, 2 runs (72 to 120 atoms): 203 to 591 s each on 16 vCPUs (Intel Xeon)."]}